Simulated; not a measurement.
{"formula": "Cs2As2O5", "space_group": "P1", "property": "effective masses", "method": {"name": "r²SCAN without spin–orbit coupling or phonons, as the bare bands' conductivity masses, averaged over each edge's carriers at 300 K", "program": "The DFT code and BoltzTraP2 26.3.1", "known_error": "We have no test on bands as narrow as its holes', whose masses depend strongly on the functional, and whose real carriers often hop as small polarons, while in our tests the electrons' masses of 12 semiconductors were 8% off HSE06's."}, "notes": ["A carrier's mass is the harmonic mean over directions.", "The distance to the next band is the least at one k-point, among the states within 0.1 eV of the edge.", "Coordinates of k are in the reciprocal axes of the conventional cell.", "The remaining notes are on the crystal's structure and ground state.", "The gap in r²SCAN is typically 20 to 30% too narrow, by our tests."], "caution": "Some of these results are doubtful; see the notes after them.", "structure": {"cell": {"a": 5.131, "b": 7.056, "c": 6.637, "alpha": 60.44, "beta": 74.12, "gamma": 62.89}, "sites": [["Cs", "1a", 0, 0, 0], ["Cs", "1a", 0.2055, 0.2985, 0.3352], ["As", "1a", 0.4052, 0.5779, 0.6211], ["As", "1a", 0.7821, 0.7292, 0.7019], ["O", "1a", 0.078, 0.4699, 0.8342], ["O", "1a", 0.0891, 0.8454, 0.5232], ["O", "1a", 0.5171, 0.5654, 0.8615], ["O", "1a", 0.6046, -0.0605, 0.7936], ["O", "1a", 0.6743, 0.765, 0.454]], "relaxed_in": "r²SCAN", "starting_structure": "a guess, made by putting other elements into a known structure and scaling its cell"}, "values": {"electron_mass_mₑ": 1.1, "electron_masses_by_direction_mₑ": {"at 20° from a": 0.85, "at 16° from [1−10]": 1.2, "at 15° from [01−1]": 1.4}, "electron_density_of_states_mass_mₑ": 1.4, "effective_density_of_conduction_states_at_300_K_per_cm3": 4.3e+19, "conduction_bottom_at": "zone-boundary point k = (0, 0, 0.5)", "distance_to_the_next_conduction_band_eV": 0.51, "hole_mass_mₑ": 5.6, "hole_masses_by_direction_mₑ": {"at 4° from [110]": 3.0, "at 20° from [1−10]": 6.2, "at 13° from the normal to the ab plane": 27}, "hole_density_of_states_mass_mₑ": 6.3, "effective_density_of_valence_states_at_300_K_per_cm3": 4e+20, "valence_top_at": "zone-boundary point k = (0.5, 0.5, 0.5)", "distance_to_the_next_valence_band_eV": 0.59}, "ground_state": {"method": "r²SCAN", "program": "dft", "energy_above_hull_meV_per_atom": 42, "magnetic_order": "none"}, "notes_on_the_results": {"notes": ["HSE06 puts the conduction bottom at zone-boundary point k = (0, 0.5, 0.5), so the electrons' masses may differ from these.", "The remaining notes are on the crystal's structure and ground state.", "The crystal's relaxation moved far from the starting structure."]}, "run_times": {"this_property": ["r²SCAN single point with band energies, 5 runs (9 atoms, 60 k-points): from 5 s (bands at 309 k-points) to 22 s (bands at 320 k-points) on 16 vCPUs, summing to 59 s.", "BoltzTraP2, band interpolation and Boltzmann transport (9 atoms, 2 bands, 705 irreducible k-points): 14 s on 4 vCPUs (AMD EPYC).", "Together these used 17 vCPU-minutes."]}}